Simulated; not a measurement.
{"material": "amorphous Si₉₅Sc₅ oxide", "family": "silicate, aluminate and oxynitride glasses", "design": {"Al": 0, "Mg": 0, "Sr": 0, "La": 0, "Y": 0, "Sc": 5, "Ta": 0, "Ti": 0, "nitrogen": 0}, "nominal_atomic_percent": {"Si": 31.93, "Sc": 1.68, "O": 66.39}, "method": "One small cell of this glass, which a learned potential quenched from the melt. r²SCAN in the DFT code relaxed the atoms without spin, in a cell whose volume the potential had set, and HSE06 was run on the result. A gap lies between a cell's highest filled and lowest empty levels at Γ, so tail and defect states count. The formation energy is from the elements' crystals and O₂ and N₂ molecules, with no correction. The quench is many orders of magnitude faster than any real melt's, and the glass has no hydrogen or pores, so a deposited film may be denser or lighter. This composition may crystallise or unmix when it is really melted.", "check_against_measurements": "None of these values has been checked against measurements.", "atoms_in_the_cell": {"O": 53, "Sc": 2, "Si": 25}, "shows_crystalline_order": false, "formation_energy_ev_per_atom": -2.974, "r2scan_gap_ev": 5.019, "hse06_gap_ev": 6.469, "relaxation": {"converged": true, "steps": 8, "energy_change_ev": -0.068, "largest_force_left_ev_per_angstrom": 0.028}, "structure_from_the_learned_potential": {"cubic_cell_side_angstrom": 10.696, "positions_angstrom": {"O": [[6.175, 4.88, 5.666], [9.48, 0.025, 6.539], [9.95, 6.026, 8.189], [5.6, 0.039, 10.133], [1.98, 8.599, 0.55], [1.441, 6.707, 9.468], [7.133, 1.596, 1.048], [5.22, 5.44, 1.141], [0.609, 3.649, 3.228], [5.317, 3.848, 7.875], [10.657, 1.2, 2.546], [3.183, 2.321, 8.745], [4.006, 6.017, 4.569], [6.546, 3.74, 2.552], [5.887, 10.343, 3.203], [0.624, 9.413, 2.638], [2.455, 5.34, 1.069], [10.044, 5.898, 2.845], [7.547, 1.659, 3.649], [7.826, 5.631, 1.323], [3.64, 4.594, 9.764], [9.039, 3.144, 1.974], [6.685, 6.179, 7.884], [0.634, 3.019, 0.648], [9.91, 4.66, 5.262], [3.69, 0.962, 4.173], [3.336, 9.879, 2.342], [5.827, 7.483, 5.801], [9.649, 10.267, 0.766], [7.983, 8.455, 6.931], [10.011, 8.298, 9.676], [7.35, 0.011, 8.105], [2.667, 7.739, 5.928], [2.86, 8.686, 8.547], [7.579, 9.089, 10.244], [1.136, 0.464, 5.24], [10.21, 5.841, 0.132], [1.386, 5.821, 4.58], [3.908, 7.113, 10.368], [0.879, 9.279, 7.032], [3.266, 10.291, 6.432], [7.193, 10.45, 5.421], [0.865, 1.127, 7.788], [5.808, 8.636, 8.331], [2.65, 2.258, 6.257], [8.718, 10.096, 3.228], [2.471, 7.675, 3.174], [5.339, 2.641, 10.201], [4.606, 1.283, 1.634], [7.97, 3.906, 7.451], [6.334, 6.252, 3.424], [9.073, 7.843, 1.361], [1.032, 3.707, 8.141]], "Sc": [[9.853, 4.37, 7.173], [1.383, 4.471, 10.338]], "Si": [[5.66, 1.353, 0.4], [5.586, 6.161, 4.868], [1.908, 2.39, 7.721], [6.554, 9.801, 9.211], [9.047, 8.914, 0.148], [10.074, 10.419, 2.344], [6.472, 5.29, 2.125], [4.395, 0.254, 2.877], [10.485, 6.788, 9.454], [4.427, 3.322, 9.088], [7.345, 0.063, 3.849], [2.084, 8.883, 2.168], [0.12, 5.0, 3.992], [6.57, 7.666, 7.245], [6.584, 4.662, 7.234], [2.615, 6.84, 4.557], [8.017, 10.09, 6.75], [2.477, 8.952, 6.984], [9.295, 6.255, 1.48], [10.623, 2.741, 2.063], [3.85, 5.639, 0.36], [7.591, 2.544, 2.298], [2.734, 0.826, 5.466], [0.371, 0.062, 6.646], [2.559, 7.869, 9.909]]}}, "structure_relaxed_by_dft": {"cubic_cell_side_angstrom": 10.696, "positions_angstrom": {"O": [[6.124, 4.874, 5.715], [9.496, 0.031, 6.544], [9.936, 6.056, 8.145], [5.602, 0.035, 10.119], [1.989, 8.595, 0.529], [1.421, 6.713, 9.447], [7.139, 1.567, 1.051], [5.166, 5.493, 1.23], [0.605, 3.636, 3.244], [5.329, 3.889, 7.953], [10.653, 1.205, 2.537], [3.177, 2.345, 8.736], [4.006, 6.029, 4.532], [6.526, 3.733, 2.513], [5.909, 10.335, 3.211], [0.643, 9.428, 2.625], [2.397, 5.395, 1.084], [10.055, 5.882, 2.819], [7.554, 1.67, 3.643], [7.802, 5.656, 1.326], [3.627, 4.56, 9.858], [9.037, 3.154, 1.969], [6.74, 6.184, 7.889], [0.627, 3.04, 0.658], [9.89, 4.651, 5.242], [3.704, 0.937, 4.174], [3.36, 9.844, 2.351], [5.806, 7.477, 5.829], [9.659, 10.275, 0.757], [7.984, 8.461, 6.937], [9.986, 8.306, 9.651], [7.367, 0.014, 8.1], [2.661, 7.76, 5.887], [2.881, 8.661, 8.526], [7.584, 9.11, 10.247], [1.149, 0.448, 5.24], [10.175, 5.843, 0.097], [1.387, 5.805, 4.588], [3.9, 7.091, 10.345], [0.882, 9.264, 7.043], [3.26, 10.292, 6.439], [7.211, 10.457, 5.418], [0.89, 1.127, 7.767], [5.822, 8.637, 8.336], [2.661, 2.264, 6.243], [8.735, 10.109, 3.226], [2.445, 7.645, 3.137], [5.332, 2.628, 10.23], [4.609, 1.25, 1.634], [7.976, 3.888, 7.436], [6.371, 6.225, 3.481], [9.093, 7.852, 1.356], [1.015, 3.704, 8.107]], "Sc": [[9.85, 4.387, 7.153], [1.376, 4.476, 10.359]], "Si": [[5.668, 1.33, 0.409], [5.572, 6.152, 4.897], [1.91, 2.407, 7.703], [6.565, 9.808, 9.202], [9.056, 8.918, 0.141], [10.084, 10.417, 2.329], [6.465, 5.301, 2.157], [4.414, 0.231, 2.882], [10.468, 6.792, 9.42], [4.413, 3.323, 9.128], [7.363, 0.078, 3.847], [2.091, 8.872, 2.15], [0.119, 4.997, 3.987], [6.583, 7.662, 7.254], [6.596, 4.659, 7.263], [2.609, 6.838, 4.532], [8.035, 10.086, 6.748], [2.477, 8.948, 6.969], [9.29, 6.254, 1.466], [10.618, 2.75, 2.073], [3.821, 5.657, 0.406], [7.585, 2.544, 2.286], [2.741, 0.828, 5.465], [0.388, 0.05, 6.644], [2.554, 7.85, 9.888]]}}, "run_times": ["a learned potential's quench at 7 K/ps in LAMMPS, 4 melts to a run, 4 runs (399 to 401 atoms): 3,513 to 3,646 s each on 4 vCPUs (AMD EPYC).", "a learned potential's quench of 6 small cells in LAMMPS (80 atoms): 211 s on 4 vCPUs (AMD EPYC).", "r²SCAN relaxation, 6 runs (80 atoms): 40 to 114 s each on 16 vCPUs (AMD EPYC, Intel Xeon).", "r²SCAN single point, 6 runs (80 atoms): 6 to 16 s each on 16 vCPUs (Intel Xeon).", "HSE06 single point, 6 runs (80 atoms): 14 to 35 s each on 16 vCPUs (Intel Xeon)."]}